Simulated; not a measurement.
{"series": "Interstitials diffusing along the coincidence interface of tetragonal MoSi2(110) with TiN(001)", "what_changes": "the moving element", "about": "These values are gathered from the members' own records, and the series may have further members that aren't given here. A pair of members is compared in the methods that have both. The methods disagree on it if two put it in opposite orders, each by more than any stated margin, and it's otherwise too close to tell if one is within that margin. Signs are counted likewise. A percentage is null where the mean size is within the margin. Agreement between methods doesn't show that they're right.", "quantities": [{"quantity": "migration barrier in the easiest direction, in eV", "methods_and_checks": ["r²SCAN forms and saddles in the DFT code, from a learned potential's search, with the other methods as single points on those structures, scaled to their own lattices. They're at 0 K, with one defect in a small periodic cell. Each migration barrier counts from the lowest state in its own cell, so an interface that binds the mover can have a higher one than the crystal and still carry more. A migration barrier leaves out the cost of forming the defect. Antisites weren't sought beside a guest, while one of the host's own defects stands for any small group that was found with that atom less or more. Guests weren't tried inside the liner or cap. This sort missed its lab check, of activation energies along wires' interfaces. Differences between liners or caps were off by 0.39 eV, or 128% of their measured size. Real liners and caps are often amorphous, and ours are crystals."], "members": [{"member": "H as an interstitial", "r²SCAN": 0.83, "PBEsol": 0.98, "RPBE": 0.81}, {"member": "C as an interstitial", "r²SCAN": 1.38, "PBEsol": 1.21, "RPBE": 1.21}, {"member": "N as an interstitial", "r²SCAN": 2.0, "PBEsol": 1.91, "RPBE": 1.76}, {"member": "O as an interstitial", "r²SCAN": 0.89, "PBEsol": 0.92, "RPBE": 0.82}, {"member": "the Si interstitial", "PBEsol": 0.84, "RPBE": 1.01}, {"member": "the Mo interstitial", "note": "At the interface its lowest form is Mo on Si and what that has displaced, which in r²SCAN is 0.42 eV under the lowest listed one with no antisite. For the Mo interstitial, at the interface: its lowest form has an atom on another element's site, and might come apart. For the Mo interstitial, at the interface: its route along [-111] passes a form with an atom on another element's site, and such routes weren't sought systematically.", "r²SCAN": 2.7, "PBEsol": 2.38, "RPBE": 2.45}]}, {"quantity": "segregation energy of the lowest state, in eV (negative where it's bound)", "methods_and_checks": ["r²SCAN forms and saddles in the DFT code, from a learned potential's search, with the other methods as single points on those structures, scaled to their own lattices. They're at 0 K, with one defect in a small periodic cell. Each migration barrier counts from the lowest state in its own cell, so an interface that binds the mover can have a higher one than the crystal and still carry more. A migration barrier leaves out the cost of forming the defect. Antisites weren't sought beside a guest, while one of the host's own defects stands for any small group that was found with that atom less or more. Guests weren't tried inside the liner or cap. This sort missed its lab check, of activation energies along wires' interfaces. Differences between liners or caps were off by 0.39 eV, or 128% of their measured size. Real liners and caps are often amorphous, and ours are crystals. The perfect crystal's energy, from which a segregation energy counts, is corrected to a cell of 432 sites, by a method's own change there, or else by that of r²SCAN (or RPBE, for RPBE+D4). In MoSi2 and WSi2 a defect's energy can converge slowly with the cell's size. So a weak binding's sign may differ at a lower coverage. "], "members": [{"member": "H as an interstitial", "r²SCAN": -1.04, "PBEsol": -0.95, "RPBE": -0.96}, {"member": "C as an interstitial", "r²SCAN": -3.55, "PBEsol": -3.13, "RPBE": -3.16}, {"member": "N as an interstitial", "r²SCAN": -3.94, "PBEsol": -3.37, "RPBE": -3.37}, {"member": "O as an interstitial", "r²SCAN": -3.51, "PBEsol": -3.16, "RPBE": -3.12}, {"member": "the Si interstitial", "r²SCAN": -3.69, "PBEsol": -3.66, "RPBE": -3.5}, {"member": "the Mo interstitial", "note": "At the interface its lowest form is Mo on Si and what that has displaced, which in r²SCAN is 0.42 eV under the lowest listed one with no antisite. For the Mo interstitial, at the interface: its lowest form has an atom on another element's site, and might come apart. For the Mo interstitial, at the interface: its route along [-111] passes a form with an atom on another element's site, and such routes weren't sought systematically.", "r²SCAN": -6.48, "PBEsol": -6.44, "RPBE": -6.02}], "agreement": {"margin": 0.05, "all methods": {"on_each_member's_sign": {"agree": 6, "disagree": 0}, "on_each_pair's_order": {"agree": 13, "disagree": 1, "too_close_to_tell": 1}}, "PBEsol against r²SCAN": {"on_each_member's_sign": {"agree": 6, "disagree": 0}, "on_each_pair's_order": {"agree": 13, "disagree": 1, "too_close_to_tell": 1}, "mean_difference": 0.25, "mean_absolute_difference_as_percent_of_the_mean_size": 6.8, "mean_absolute_difference_in_changes_between_members_as_percent_of_their_mean_size": 14.3}, "RPBE against r²SCAN": {"on_each_member's_sign": {"agree": 6, "disagree": 0}, "on_each_pair's_order": {"agree": 13, "disagree": 1, "too_close_to_tell": 1}, "mean_difference": 0.347, "mean_absolute_difference_as_percent_of_the_mean_size": 9.4, "mean_absolute_difference_in_changes_between_members_as_percent_of_their_mean_size": 11.4}}}, {"quantity": "migration barrier in the easiest direction less the perfect crystal's, in eV", "methods_and_checks": ["r²SCAN forms and saddles in the DFT code, from a learned potential's search, with the other methods as single points on those structures, scaled to their own lattices. They're at 0 K, with one defect in a small periodic cell. Each migration barrier counts from the lowest state in its own cell, so an interface that binds the mover can have a higher one than the crystal and still carry more. A migration barrier leaves out the cost of forming the defect. Antisites weren't sought beside a guest, while one of the host's own defects stands for any small group that was found with that atom less or more. Guests weren't tried inside the liner or cap. This sort missed its lab check, of activation energies along wires' interfaces. Differences between liners or caps were off by 0.39 eV, or 128% of their measured size. Real liners and caps are often amorphous, and ours are crystals."], "members": [{"member": "H as an interstitial", "r²SCAN": 0.47, "PBEsol": 0.56, "RPBE": 0.45}, {"member": "C as an interstitial", "r²SCAN": 0.86, "PBEsol": 0.81, "RPBE": 0.85}, {"member": "N as an interstitial", "r²SCAN": 1.04, "RPBE": 0.9}, {"member": "O as an interstitial", "r²SCAN": 0.03, "PBEsol": 0.05, "RPBE": 0.0}, {"member": "the Si interstitial", "r²SCAN": 0.72, "PBEsol": 0.42, "RPBE": 0.63}, {"member": "the Mo interstitial", "note": "At the interface its lowest form is Mo on Si and what that has displaced, which in r²SCAN is 0.42 eV under the lowest listed one with no antisite. For the Mo interstitial, at the interface: its lowest form has an atom on another element's site, and might come apart. For the Mo interstitial, at the interface: its route along [-111] passes a form with an atom on another element's site, and such routes weren't sought systematically."}]}, {"quantity": "activation energy of that mover's dilute flux in the easiest direction less the perfect crystal's, in eV (with the segregation energy counted)", "methods_and_checks": ["r²SCAN forms and saddles in the DFT code, from a learned potential's search, with the other methods as single points on those structures, scaled to their own lattices. They're at 0 K, with one defect in a small periodic cell. Each migration barrier counts from the lowest state in its own cell, so an interface that binds the mover can have a higher one than the crystal and still carry more. A migration barrier leaves out the cost of forming the defect. Antisites weren't sought beside a guest, while one of the host's own defects stands for any small group that was found with that atom less or more. Guests weren't tried inside the liner or cap. This sort missed its lab check, of activation energies along wires' interfaces. Differences between liners or caps were off by 0.39 eV, or 128% of their measured size. Real liners and caps are often amorphous, and ours are crystals. The perfect crystal's energy, from which a segregation energy counts, is corrected to a cell of 432 sites, by a method's own change there, or else by that of r²SCAN (or RPBE, for RPBE+D4). In MoSi2 and WSi2 a defect's energy can converge slowly with the cell's size. So a weak binding's sign may differ at a lower coverage. "], "members": [{"member": "H as an interstitial", "r²SCAN": -0.56, "PBEsol": -0.39, "RPBE": -0.52}, {"member": "C as an interstitial", "r²SCAN": -2.68, "PBEsol": -2.32, "RPBE": -2.31}, {"member": "N as an interstitial", "r²SCAN": -2.91, "PBEsol": -2.4, "RPBE": -2.48}, {"member": "O as an interstitial", "r²SCAN": -3.47, "PBEsol": -3.11, "RPBE": -3.12}, {"member": "the Si interstitial", "r²SCAN": -2.97, "PBEsol": -3.24, "RPBE": -2.87}, {"member": "the Mo interstitial", "note": "At the interface its lowest form is Mo on Si and what that has displaced, which in r²SCAN is 0.42 eV under the lowest listed one with no antisite. For the Mo interstitial, at the interface: its lowest form has an atom on another element's site, and might come apart. For the Mo interstitial, at the interface: its route along [-111] passes a form with an atom on another element's site, and such routes weren't sought systematically.", "r²SCAN": -5.17, "PBEsol": -5.29, "RPBE": -4.83}], "agreement": {"margin": 0.05, "all methods": {"on_each_member's_sign": {"agree": 6, "disagree": 0}, "on_each_pair's_order": {"agree": 14, "disagree": 1}}, "PBEsol against r²SCAN": {"on_each_member's_sign": {"agree": 6, "disagree": 0}, "on_each_pair's_order": {"agree": 14, "disagree": 1}, "mean_difference": 0.168, "mean_absolute_difference_as_percent_of_the_mean_size": 10.1, "mean_absolute_difference_in_changes_between_members_as_percent_of_their_mean_size": 21.7}, "RPBE against r²SCAN": {"on_each_member's_sign": {"agree": 6, "disagree": 0}, "on_each_pair's_order": {"agree": 15, "disagree": 0}, "mean_difference": 0.272, "mean_absolute_difference_as_percent_of_the_mean_size": 9.2, "mean_absolute_difference_in_changes_between_members_as_percent_of_their_mean_size": 10.9}}}]}